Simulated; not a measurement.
{"formula": "FrYTe4", "space_group": "P4/nbm", "property": "electric field gradients and quadrupole couplings", "method": {"name": "r²SCAN+rVV10", "program": "dft", "known_error": "In our tests on 74 crystals, 83 quadrupole couplings of various elements lay typically 10% from the measured ones, and within 25% four times in five, though small ones can be far off."}, "notes": ["The gradients are for atoms at rest. Vzz is the tensor's principal value of largest size.", "Spin–orbit coupling is left out, which can move the gradients at and beside Te. In our tests it moved some heavy elements' by next to nothing, and Bi's in Bi₂Se₃ by over half.", "We haven't compared a gradient at Fr with measurement, so the known error doesn't cover it.", "The remaining notes are on the crystal's structure and ground state.", "Nearly all the compounds of Fr from which the hull is built are copies of like elements' compounds, so a missing competing phase is likelier than usual."], "caution": "The crystal's structure or ground state is in some doubt; see the notes after the results.", "values": {"sites": {"Fr": {"Vzz_1e21_V_per_m2": -16.6, "asymmetry": 0.0, "Vzz_axis": "along c"}, "Y": {"Vzz_1e21_V_per_m2": 2.03, "asymmetry": 0.0}, "Te": {"Vzz_1e21_V_per_m2": 71.9, "asymmetry": 0.19}}}, "structure": {"origin_choice": 2, "cell": {"a": 6.865, "c": 9.573}, "sites": [["Fr", "2a", 0.25, 0.25, 0], ["Y", "2b", 0.25, 0.25, 0.5], ["Te", "8m", 0.1058, 0.8942, 0.3103]], "relaxed_in": "r²SCAN+rVV10", "starting_structure": "a guess, made by putting other elements into another crystal's structure, with its cell estimated from like compounds, by learned potentials and a fit to DFT's volumes"}, "ground_state": {"method": "r²SCAN+rVV10", "program": "dft", "energy_above_hull_meV_per_atom": 0, "magnetic_order": "none"}, "notes_on_the_results": {"notes": ["The remaining notes are on the crystal's structure and ground state.", "In r²SCAN+rVV10, a gap as narrow as this crystal's is often half the real one, or less."]}, "run_times": {"this_property": ["r²SCAN+rVV10 single point with electric field gradients (12 atoms, 96 k-points): 31 s on 4 vCPUs (Intel Xeon)."]}}